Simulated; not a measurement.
{"material": "Fm-3m Ag(100) on P2₁/c Bi₂O₃(010)", "family": "metals on semiconductors and insulators", "design": {"substrate": "Bi2O3", "film": "Ag", "fit": 1}, "method": "One abrupt interface between two stoichiometric slabs in vacuum, at 0 K, with the film strained to the substrate. Indices are on the axes of each space group's standard setting. Each crystal was relaxed beforehand in r²SCAN+rVV10 in VASP. The learned potential PET-MAD ranked its faces and endings, and with D3 chose the arrangement, and but for magnetic metals and some other magnets set the film's thinning and inner displacements and each slab's far face, which DFT holds as they are. r²SCAN+rVV10 in our DFT code (PAW, 480 eV, dipole correction) relaxed up to 6 Å on each side of the interface, and the same atoms of each slab alone, for up to three pairs of endings. The values are those of the pair with the highest work of separation less the cost of its two cuts, which is the potential's less what the bare slabs gain in DFT. Band edges are those of the unstrained bulk crystals in HSE06, plus any spin–orbit shift, lined up by the atoms' potentials in each slab's middle, and followed to the interface along any field there. The spin–orbit shifts of Bi₂O₃ are HSE06's own, on that build. They're how far the whole zone's edges move, against the mean potential, when the coupling is turned on.", "check_against_measurements": {"summary": "The barriers were compared with published measurements on 249 pairs, whatever face was measured and with a pair's two barriers related by its measured gap, and were 0.45 eV off for electrons and 0.53 for holes (root mean square), with the largest misses on wide gaps. Their differences between two substrates under one metal beat predicting none, though for electrons only narrowly without the gaps of over 5 eV, but those between two metals on one substrate didn't: they were 0.44 eV off against 0.38, though 70% of those measured at 0.2 eV or more had the right sign. The works were compared with those of 62 pairs, mostly from liquid drops on ceramics or glass and then raised by 28% (the median by which the solid metals' calculated surface energies exceed their liquids' measured surface tensions), and were 0.76 J/m² too high on average, most of all on nitrides, SiC and diamond, and their differences were worse than predicting none (1.04 against 0.54 J/m²). The dipole is unchecked. Where two metals' barriers were calculated to differ by 0.65 eV or more, the measured difference was typically a third of that, so a ranking of metals is the calculation's, and may not hold in real contacts. The 25 electron barriers that were calculated at 0.6 eV or less, with 1.5 eV or more for holes, were 0.5 eV too low on average. About a fifth of the library was added after this comparison: most of its magnets, ordered alloys and semimetals, every crystal of over 24 atoms, and those with Pr, Nd or a noble gas. Eleven electron barriers with those metals, seven of them Cr's, were then 0.77 eV off, or 0.43 without Cr on BN, which was 2.2 eV too low. Three more were stopped unfinished.", "properties": {"electron barrier": {"bar": "missed, with an error in a change of substrate of 0.63 eV, against a bar of 0.40 and 1.31 for predicting no change", "least_change_taken_as_resolved": "0.65 eV"}, "hole barrier": {"bar": "missed, with an error in a change of substrate of 0.80 eV, against a bar of 0.40 and 1.71 for predicting no change", "least_change_taken_as_resolved": "0.8 eV"}}, "failed": {"a barrier's change between two metals on one substrate": "an error of 0.44 eV, against a bar of 0.40 and 0.38 for predicting no change", "work of separation": "an error in a change of 1.04 J/m², against a bar of 0.45 and 0.54 for predicting no change"}}, "known_limit": "Against measurements of liquid metals on crystals with a gap, this method's works of separation did worse than predicting no change. They are those of ideal, clean faces, and can be many times the measured ones, above all on diamond, SiC and nitrides.", "warnings": ["Nothing tests how far the two crystals would react in time, or whether this interface could be grown. Other faces, endings or oxygen contents can give very different values."], "caution": "Some of these results are doubtful; see the notes after them.", "substrate": {"formula": "Bi2O3", "space_group": "P2_1/c", "lattice_lengths_A": [5.869, 8.058, 7.445], "face": "(010)", "cells_in_the_ending": 1, "outer_planes_before_relaxing": "BiO, BiO₂ at 1.3 Å, BiO₂ at 2.0 Å", "on_the_relaxed_bare_face": "each element's outermost atom lies at a depth of 0.0 Å for O and 0.1 Å for Bi", "hse06_gap_eV": 2.94, "r2scan_rvv10_gap_without_spin_orbit_coupling_eV": 2.6, "spin_orbit_coupling_included": true, "bare_ionisation_energy_eV": 5.73, "bare_electron_affinity_eV": 2.79}, "film": {"formula": "Ag", "space_group": "Fm-3m", "lattice_lengths_A": [4.083, 4.083, 4.083], "face": "(100)", "cells_in_the_ending": 1, "outer_planes_before_relaxing": "Ag, Ag at 2.0 Å", "note": "The lattice lengths are the unstrained crystal's, and the bare levels the strained film's.", "bare_work_function_eV": 4.25}, "fit": "10 cells of Ag(100) on 2 of Bi₂O₃(010), with [011] along [100], in 80.6 Å² and 160 atoms; the film is strained by +1.7% and −4.9% in the plane and +2.1% along its normal", "values": {"electron_barrier_eV": 0.74, "hole_barrier_eV": 2.2, "work_of_separation_J_per_m2": 0.61, "shortest_distance_across_A": 2.29, "interface_dipole_eV": 0.72}, "standard_errors": {}, "definitions": {"electron_barrier_eV": "The substrate's conduction edge less the Fermi level.", "hole_barrier_eV": "The Fermi level less the substrate's valence edge.", "work_of_separation_J_per_m2": "The energy to part the interface into two relaxed slabs, with the film still strained.", "shortest_distance_across_A": "The shortest distance between an atom of the substrate and one of the film.", "interface_dipole_eV": "How far joining raises the film's levels against the substrate's, from where a common vacuum level puts them."}, "search": ["the learned potential PET-MAD, with D3's dispersion, relaxed 32 placings, and has a work of separation of 0.74 J/m² for this one", "Bi₂O₃ ends, before relaxing and in one cell of its face, in BiO, BiO₂ at 1.3 Å, BiO₂ at 2.0 Å"], "other_endings": [], "bonding": "shortest distance across 2.29 Å (Ag–O, the film's atom first); contacts within 1.17 times their covalent radii and 0.7 Å of both atoms' shortest: Ag–O 1.2 per nm² at 2.29 Å, Ag–Bi 3.7 per nm² at 2.79–3.07 Å", "structure": {"cell_A": [[5.869, 0.0, 0.0], [-0.127, 13.738, 0.0], [0.0, 0.0, 46.08]], "symbols": "O Bi O Bi O O Bi O Bi O O Bi O Bi O O Bi O Bi O O Bi O Bi O O Bi O Bi O O Bi O Bi O O Bi O Bi O O Bi O Bi O O Bi O Bi O O Bi O Bi O O Bi O Bi O O Bi O Bi O O Bi O Bi O O Bi O Bi O O Bi O Bi O O Bi O Bi O O Bi O Bi O O Bi O Bi O O Bi O Bi O Ag Ag Ag Ag Ag Ag Ag Ag Ag Ag Ag Ag Ag Ag Ag Ag Ag Ag Ag Ag Ag Ag Ag Ag Ag Ag Ag Ag Ag Ag Ag Ag Ag Ag Ag Ag Ag Ag Ag Ag Ag Ag Ag Ag Ag Ag Ag Ag Ag Ag Ag Ag Ag Ag Ag Ag Ag Ag Ag Ag", "substrate_atoms": 100, "positions_from_the_learned_potential_A": [[0.53, 4.81, 7.12], [2.36, 5.8, 7.19], [3.38, 4.24, 8.18], [3.43, 1.82, 8.32], [1.5, 0.03, 8.46], [1.58, 6.76, 8.93], [5.34, 4.85, 8.95], [5.31, 2.51, 9.07], [0.52, 0.86, 10.14], [2.51, 2.02, 10.19], [3.86, 5.47, 11.14], [1.96, 4.39, 11.24], [0.96, 6.01, 12.34], [3.81, 1.53, 12.36], [0.05, 3.36, 12.47], [2.82, 3.51, 12.98], [4.93, 5.33, 13.1], [1.91, 0.86, 13.11], [0.92, 2.51, 14.23], [4.84, 1.42, 14.35], [0.41, 4.86, 15.13], [2.35, 5.94, 15.25], [3.35, 4.29, 16.37], [3.49, 1.9, 16.38], [1.38, 0.08, 16.5], [1.49, 6.79, 17.01], [5.25, 4.97, 17.12], [5.39, 2.58, 17.14], [0.52, 0.93, 18.26], [2.47, 2.01, 18.38], [3.9, 5.45, 19.16], [1.96, 4.36, 19.28], [0.96, 6.01, 20.4], [3.81, 1.53, 20.41], [0.05, 3.36, 20.53], [2.82, 3.51, 21.04], [4.91, 5.34, 21.12], [1.91, 0.85, 21.18], [0.92, 2.48, 22.26], [4.86, 1.39, 22.39], [0.43, 4.88, 23.37], [2.36, 6.0, 23.35], [3.42, 4.4, 24.52], [3.43, 2.06, 24.46], [1.35, 0.12, 24.43], [1.49, 6.93, 25.05], [5.33, 5.04, 25.25], [5.39, 2.66, 25.2], [0.43, 0.99, 26.16], [2.37, 1.97, 26.34], [3.4, 11.68, 7.12], [5.23, 12.67, 7.19], [0.39, 11.11, 8.18], [0.43, 8.69, 8.32], [4.37, 6.9, 8.46], [4.45, 13.62, 8.93], [2.34, 11.72, 8.95], [2.31, 9.38, 9.07], [3.39, 7.73, 10.14], [5.38, 8.89, 10.19], [0.86, 12.34, 11.14], [4.83, 11.26, 11.24], [3.83, 12.88, 12.34], [0.82, 8.4, 12.36], [2.92, 10.22, 12.47], [5.69, 10.38, 12.98], [1.93, 12.2, 13.1], [4.78, 7.73, 13.11], [3.79, 9.38, 14.23], [1.84, 8.29, 14.35], [3.28, 11.73, 15.13], [5.22, 12.81, 15.25], [0.35, 11.16, 16.37], [0.49, 8.77, 16.38], [4.26, 6.95, 16.5], [4.36, 13.66, 17.01], [2.25, 11.84, 17.12], [2.4, 9.44, 17.14], [3.39, 7.8, 18.26], [5.34, 8.88, 18.38], [0.9, 12.32, 19.16], [4.83, 11.23, 19.28], [3.83, 12.88, 20.4], [0.82, 8.4, 20.41], [2.92, 10.22, 20.53], [5.69, 10.38, 21.04], [1.92, 12.2, 21.12], [4.77, 7.72, 21.16], [3.78, 9.35, 22.26], [1.85, 8.3, 22.41], [3.28, 11.72, 23.33], [5.23, 12.85, 23.28], [0.41, 11.26, 24.51], [0.44, 8.95, 24.55], [4.29, 7.0, 24.54], [4.43, 0.03, 24.97], [2.33, 11.97, 25.2], [2.4, 9.58, 25.27], [3.32, 7.91, 26.2], [5.28, 8.94, 26.49], [1.17, 0.8, 38.96], [5.56, 2.17, 36.9], [1.18, 0.8, 34.81], [5.57, 2.17, 32.72], [1.23, 0.8, 30.64], [5.56, 2.21, 28.74], [1.07, 11.79, 38.96], [5.46, 13.16, 36.9], [1.08, 11.79, 34.81], [5.46, 13.17, 32.71], [1.04, 11.79, 30.59], [5.47, 13.15, 28.6], [1.1, 9.04, 38.96], [5.49, 10.41, 36.9], [1.1, 9.05, 34.81], [5.49, 10.43, 32.74], [1.05, 9.07, 30.67], [5.44, 10.42, 28.36], [1.12, 6.29, 38.96], [5.51, 7.67, 36.9], [1.13, 6.3, 34.81], [5.51, 7.68, 32.76], [1.07, 6.28, 30.68], [5.6, 7.66, 28.54], [1.15, 3.55, 38.96], [5.54, 4.92, 36.9], [1.15, 3.55, 34.81], [5.53, 4.91, 32.74], [1.18, 3.55, 30.65], [5.5, 4.93, 28.55], [4.11, 0.8, 38.96], [2.63, 2.17, 36.9], [4.11, 0.8, 34.81], [2.64, 2.17, 32.75], [4.09, 0.79, 30.65], [2.71, 2.21, 28.53], [4.01, 11.79, 38.96], [2.53, 13.16, 36.9], [4.01, 11.79, 34.81], [2.53, 13.15, 32.72], [4.02, 11.78, 30.58], [2.56, 13.14, 28.52], [4.03, 9.04, 38.96], [2.55, 10.41, 36.9], [4.04, 9.05, 34.81], [2.56, 10.43, 32.71], [4.09, 9.07, 30.65], [2.49, 10.41, 28.56], [4.06, 6.29, 38.96], [2.58, 7.67, 36.9], [4.06, 6.3, 34.81], [2.58, 7.68, 32.72], [4.1, 6.29, 30.67], [2.55, 7.66, 28.84], [4.08, 3.55, 38.96], [2.6, 4.92, 36.9], [4.09, 3.55, 34.81], [2.6, 4.93, 32.74], [4.05, 3.56, 30.66], [2.57, 4.95, 28.56]], "relaxed_positions_A": [[0.53, 4.81, 7.12], [2.36, 5.8, 7.19], [3.38, 4.24, 8.18], [3.43, 1.82, 8.32], [1.5, 0.03, 8.46], [1.58, 6.76, 8.93], [5.34, 4.85, 8.95], [5.31, 2.51, 9.07], [0.52, 0.86, 10.14], [2.51, 2.02, 10.19], [3.86, 5.47, 11.14], [1.96, 4.39, 11.24], [0.96, 6.01, 12.34], [3.81, 1.53, 12.36], [0.05, 3.36, 12.47], [2.82, 3.51, 12.98], [4.93, 5.33, 13.1], [1.91, 0.86, 13.11], [0.92, 2.51, 14.23], [4.84, 1.42, 14.35], [0.41, 4.86, 15.13], [2.35, 5.94, 15.25], [3.35, 4.29, 16.37], [3.49, 1.9, 16.38], [1.38, 0.08, 16.5], [1.49, 6.79, 17.01], [5.25, 4.97, 17.12], [5.39, 2.58, 17.14], [0.52, 0.93, 18.26], [2.47, 2.01, 18.38], [3.9, 5.45, 19.16], [1.96, 4.36, 19.28], [0.96, 6.01, 20.4], [3.81, 1.53, 20.41], [0.05, 3.36, 20.53], [2.82, 3.51, 21.04], [4.92, 5.33, 21.14], [1.91, 0.86, 21.15], [0.91, 2.47, 22.27], [4.86, 1.4, 22.36], [0.41, 4.85, 23.31], [2.36, 5.98, 23.32], [3.4, 4.39, 24.48], [3.42, 2.03, 24.46], [1.35, 0.11, 24.39], [1.45, 6.89, 25.01], [5.32, 5.04, 25.2], [5.38, 2.65, 25.17], [0.45, 1.0, 26.16], [2.38, 1.95, 26.32], [3.4, 11.68, 7.12], [5.23, 12.67, 7.19], [0.39, 11.11, 8.18], [0.43, 8.69, 8.32], [4.37, 6.9, 8.46], [4.45, 13.62, 8.93], [2.34, 11.72, 8.95], [2.31, 9.38, 9.07], [3.39, 7.73, 10.14], [5.38, 8.89, 10.19], [0.86, 12.34, 11.14], [4.83, 11.26, 11.24], [3.83, 12.88, 12.34], [0.82, 8.4, 12.36], [2.92, 10.22, 12.47], [5.69, 10.38, 12.98], [1.93, 12.2, 13.1], [4.78, 7.73, 13.11], [3.79, 9.38, 14.23], [1.84, 8.29, 14.35], [3.28, 11.73, 15.13], [5.22, 12.81, 15.25], [0.35, 11.16, 16.37], [0.49, 8.77, 16.38], [4.26, 6.95, 16.5], [4.36, 13.66, 17.01], [2.25, 11.84, 17.12], [2.4, 9.44, 17.14], [3.39, 7.8, 18.26], [5.34, 8.88, 18.38], [0.9, 12.32, 19.16], [4.83, 11.23, 19.28], [3.83, 12.88, 20.4], [0.82, 8.4, 20.41], [2.92, 10.22, 20.53], [5.69, 10.38, 21.04], [1.93, 12.19, 21.14], [4.77, 7.72, 21.14], [3.77, 9.34, 22.28], [1.84, 8.3, 22.38], [3.26, 11.69, 23.27], [5.23, 12.83, 23.27], [0.39, 11.25, 24.46], [0.42, 8.91, 24.52], [4.26, 6.99, 24.48], [4.41, -0.0, 24.94], [2.32, 11.94, 25.16], [2.4, 9.55, 25.19], [3.34, 7.92, 26.19], [5.3, 8.89, 26.45], [1.17, 0.79, 39.05], [5.56, 2.16, 36.99], [1.17, 0.8, 34.91], [5.56, 2.17, 32.8], [1.21, 0.79, 30.71], [5.55, 2.2, 28.78], [1.07, 11.78, 39.05], [5.46, 13.15, 36.99], [1.07, 11.79, 34.91], [5.46, 13.16, 32.79], [1.03, 11.78, 30.67], [5.45, 13.15, 28.68], [1.09, 9.03, 39.05], [5.48, 10.41, 36.99], [1.1, 9.04, 34.91], [5.48, 10.42, 32.8], [1.06, 9.06, 30.72], [5.43, 10.42, 28.44], [1.12, 6.29, 39.05], [5.51, 7.66, 36.99], [1.12, 6.29, 34.91], [5.51, 7.67, 32.82], [1.09, 6.28, 30.74], [5.61, 7.65, 28.6], [1.14, 3.54, 39.05], [5.53, 4.91, 36.99], [1.15, 3.54, 34.91], [5.53, 4.9, 32.81], [1.17, 3.54, 30.71], [5.5, 4.92, 28.63], [4.1, 0.79, 39.05], [2.62, 2.16, 36.99], [4.11, 0.8, 34.91], [2.63, 2.17, 32.82], [4.08, 0.79, 30.71], [2.69, 2.18, 28.58], [4.0, 11.78, 39.05], [2.52, 13.15, 36.99], [4.0, 11.79, 34.91], [2.52, 13.14, 32.79], [4.0, 11.77, 30.67], [2.54, 13.13, 28.63], [4.03, 9.03, 39.05], [2.55, 10.41, 36.99], [4.03, 9.04, 34.91], [2.55, 10.42, 32.79], [4.08, 9.06, 30.7], [2.49, 10.4, 28.63], [4.05, 6.29, 39.05], [2.57, 7.66, 36.99], [4.06, 6.29, 34.91], [2.58, 7.67, 32.8], [4.09, 6.29, 30.73], [2.57, 7.65, 28.86], [4.08, 3.54, 39.05], [2.6, 4.91, 36.99], [4.08, 3.54, 34.91], [2.6, 4.92, 32.81], [4.05, 3.55, 30.72], [2.57, 4.93, 28.64]], "largest_force_eV_per_A": 0.068}, "notes_on_the_results": {"warnings": ["The comparison with measurements had no search of the whole zone, and took every spin–orbit shift from r²SCAN, so it doesn't test how the edges of Bi₂O₃ are found here."]}, "run_times": ["structure search with the learned potential PET-MAD and D3 (160 atoms): 263 s on 16 vCPUs (AMD EPYC).", "r²SCAN+rVV10 potentials and edges of a bulk crystal in our DFT code (20 atoms): 8 s on 16 vCPUs (AMD EPYC).", "HSE06 band edges of a bulk crystal in our DFT code (20 atoms): 19 s on 60 vCPUs (Intel Xeon).", "r²SCAN+rVV10 relaxation of a slab in our DFT code, 3 runs (60 to 160 atoms): 41 to 2,784 s each on 16 vCPUs (AMD EPYC, Intel Xeon).", "r²SCAN+rVV10 single point of a slab in our DFT code, 3 runs (60 to 160 atoms): 27 to 487 s each on 16 vCPUs (AMD EPYC, Intel Xeon).", "HSE06 band edges of Bi₂O₃, at listed points and over the zone, in our DFT code (20 atoms): 18 s on 16 vCPUs (AMD EPYC).", "HSE06 band edges of Bi₂O₃ over the zone, without and with spin–orbit coupling, each started from r²SCAN, in our DFT code (20 atoms): 169 s on 16 vCPUs (Intel Xeon)."]}